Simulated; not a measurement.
{"series": "The coherent twin boundary on (1 1 2) in bcc Ta, by normal strain", "what_changes": "the normal strain", "about": "These values are gathered from the members' own records, and the series may have further members that aren't given here. A pair of members is compared in the methods that have both. The methods disagree on it if two put it in opposite orders, each by more than any stated margin, and it's otherwise too close to tell if one is within that margin. Signs are counted likewise. A percentage is null where the mean size is within the margin. Agreement between methods doesn't show that they're right.", "quantities": [{"quantity": "the fault's energy, in mJ/m²", "methods_and_checks": [{"for": ["−3% of normal strain", "+3% of normal strain"], "about": "r²SCAN relaxed a member in the DFT code, with plane waves and PAW, and any other functional is a single point on that structure, scaled to its own volume but for HSE06 and TASK. The strain lies along the normal, with the plane's lattice held, and the crystal free to shear. Every functional's energy is at r²SCAN's constant normal stress, and counts the work done against that, which is most of the strain's effect, so their agreement on it says little. Boundaries of this sort haven't been checked against measurements. The effect of strain or of carriers hasn't been checked against measurements."}, {"for": ["none"], "about": "r²SCAN relaxed a member in the DFT code, with plane waves and PAW, and any other functional is a single point on that structure, scaled to its own volume but for HSE06 and TASK. Boundaries of this sort haven't been checked against measurements."}], "members": [{"member": "−3% of normal strain", "r2SCAN": 286.0, "PBEsol": 300.0, "RPBE": 273.0, "LDA": 308.0}, {"member": "none", "r2SCAN": 255.0, "PBEsol": 271.0, "RPBE": 239.0, "LDA": 280.0}, {"member": "+3% of normal strain", "r2SCAN": 220.0, "PBEsol": 238.0, "RPBE": 203.0, "LDA": 250.0}], "agreement": {"margin": 2.0, "all methods": {"on_each_member's_sign": {"agree": 3, "disagree": 0}, "on_each_pair's_order": {"agree": 3, "disagree": 0}}, "PBEsol against r2SCAN": {"on_each_member's_sign": {"agree": 3, "disagree": 0}, "on_each_pair's_order": {"agree": 3, "disagree": 0}, "mean_difference": 16.0, "mean_absolute_difference_as_percent_of_the_mean_size": 6.3, "mean_absolute_difference_in_changes_between_members_as_percent_of_their_mean_size": 6.1}, "RPBE against r2SCAN": {"on_each_member's_sign": {"agree": 3, "disagree": 0}, "on_each_pair's_order": {"agree": 3, "disagree": 0}, "mean_difference": -15.3, "mean_absolute_difference_as_percent_of_the_mean_size": 6.0, "mean_absolute_difference_in_changes_between_members_as_percent_of_their_mean_size": 6.1}, "LDA against r2SCAN": {"on_each_member's_sign": {"agree": 3, "disagree": 0}, "on_each_pair's_order": {"agree": 3, "disagree": 0}, "mean_difference": 25.7, "mean_absolute_difference_as_percent_of_the_mean_size": 10.1, "mean_absolute_difference_in_changes_between_members_as_percent_of_their_mean_size": 12.1}}}]}